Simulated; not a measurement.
{"material": "Pm-3m Ba₃SnO(100) on Pa-3 RuS₂(100)", "family": "metals on semiconductors and insulators", "design": {"substrate": "RuS2", "film": "Ba3SnO", "fit": 1}, "method": "One abrupt interface between two stoichiometric slabs in vacuum, at 0 K, with the film strained to the substrate. Indices are on the axes of each space group's standard setting. Each crystal was relaxed beforehand in r²SCAN+rVV10 in VASP. The learned potential PET-MAD ranked its faces and endings, and with D3 chose the arrangement, and but for magnetic metals and some other magnets set the film's thinning and inner displacements and each slab's far face, which DFT holds as they are. r²SCAN+rVV10 in our DFT code (PAW, 480 eV, dipole correction) relaxed up to 6 Å on each side of the interface, and the same atoms of each slab alone, for up to three pairs of endings. The values are those of the pair with the highest work of separation less the cost of its two cuts, which is the potential's less what the bare slabs gain in DFT. Band edges are those of the unstrained bulk crystals in HSE06, plus any spin–orbit shift from r²SCAN in VASP, lined up by the atoms' potentials in each slab's middle, and followed to the interface along any field there.", "check_against_measurements": {"summary": "The barriers were compared with published measurements on 249 pairs, whatever face was measured and with a pair's two barriers related by its measured gap, and were 0.45 eV off for electrons and 0.53 for holes (root mean square), with the largest misses on wide gaps. Their differences between two substrates under one metal beat predicting none, though for electrons only narrowly without the gaps of over 5 eV, but those between two metals on one substrate didn't: they were 0.44 eV off against 0.38, though 70% of those measured at 0.2 eV or more had the right sign. The works were compared with those of 62 pairs, mostly from liquid drops on ceramics or glass and then raised by 28% (the median by which the solid metals' calculated surface energies exceed their liquids' measured surface tensions), and were 0.76 J/m² too high on average, most of all on nitrides, SiC and diamond, and their differences were worse than predicting none (1.04 against 0.54 J/m²). The dipole is unchecked. Where two metals' barriers were calculated to differ by 0.65 eV or more, the measured difference was typically a third of that, so a ranking of metals is the calculation's, and may not hold in real contacts. The 25 electron barriers that were calculated at 0.6 eV or less, with 1.5 eV or more for holes, were 0.5 eV too low on average. About a fifth of the library was added after this comparison: most of its magnets, ordered alloys and semimetals, every crystal of over 24 atoms, and those with Pr, Nd or a noble gas. Eleven electron barriers with those metals, seven of them Cr's, were then 0.77 eV off, or 0.43 without Cr on BN, which was 2.2 eV too low. Three more were stopped unfinished.", "properties": {"electron barrier": {"bar": "missed, with an error in a change of substrate of 0.63 eV, against a bar of 0.40 and 1.31 for predicting no change", "least_change_taken_as_resolved": "0.65 eV"}, "hole barrier": {"bar": "missed, with an error in a change of substrate of 0.80 eV, against a bar of 0.40 and 1.71 for predicting no change", "least_change_taken_as_resolved": "0.8 eV"}}, "failed": {"a barrier's change between two metals on one substrate": "an error of 0.44 eV, against a bar of 0.40 and 0.38 for predicting no change", "work of separation": "an error in a change of 1.04 J/m², against a bar of 0.45 and 0.54 for predicting no change"}}, "known_limit": "Against measurements of liquid metals on crystals with a gap, this method's works of separation did worse than predicting no change. They are those of ideal, clean faces, and can be many times the measured ones, above all on diamond, SiC and nitrides.", "warnings": ["Nothing tests how far the two crystals would react in time, or whether this interface could be grown. Other faces, endings or oxygen contents can give very different values."], "caution": "Some of these results are doubtful; see the notes after them.", "substrate": {"formula": "RuS2", "space_group": "Pa-3", "lattice_lengths_A": [5.618, 5.618, 5.618], "face": "(100)", "cells_in_the_ending": 1, "outer_planes_before_relaxing": "S₂, Ru₂ at 0.6 Å, S₂ at 1.3 Å, S₂ at 2.8 Å", "on_the_relaxed_bare_face": "each element's outermost atom lies at a depth of 0.0 Å for S and 0.7 Å for Ru", "hse06_gap_eV": 1.75, "r2scan_rvv10_gap_without_spin_orbit_coupling_eV": 0.89, "spin_orbit_coupling_included": true, "bare_ionisation_energy_eV": 6.11, "bare_electron_affinity_eV": 4.36}, "film": {"formula": "Ba3SnO", "space_group": "Pm-3m", "lattice_lengths_A": [5.438, 5.438, 5.438], "face": "(100)", "cells_in_the_ending": 1, "outer_planes_before_relaxing": "Ba₂O, BaSn at 2.7 Å", "on_the_relaxed_bare_face": "each element's outermost atom lies at a depth of 0.0 Å for Ba, 0.2 Å for O and 2.6 Å for Sn", "note": "The lattice lengths are the unstrained crystal's, and the bare levels the strained film's.", "bare_work_function_eV": 2.61}, "fit": "1 cell of Ba₃SnO(100) on 1 of RuS₂(100), with [001] along [010], in 31.6 Å² and 63 atoms; the film is strained by +3.3% and +3.3% in the plane and −1.8% along its normal", "values": {"electron_barrier_eV": 0.13, "hole_barrier_eV": 1.62, "work_of_separation_J_per_m2": 1.53, "shortest_distance_across_A": 3.02, "interface_dipole_eV": -1.88}, "standard_errors": {"electron_barrier_eV": 0.2, "hole_barrier_eV": 0.2, "interface_dipole_eV": 0.2}, "definitions": {"electron_barrier_eV": "The substrate's conduction edge less the Fermi level.", "hole_barrier_eV": "The Fermi level less the substrate's valence edge.", "work_of_separation_J_per_m2": "The energy to part the interface into two relaxed slabs, with the film still strained.", "shortest_distance_across_A": "The shortest distance between an atom of the substrate and one of the film.", "interface_dipole_eV": "How far joining raises the film's levels against the substrate's, from where a common vacuum level puts them.", "standard_errors": "Rough allowances for tied endings, a field in a slab, charge in r²SCAN's bands or a semimetal's gap on the k-mesh. They aren't statistical, and leave out the method's own error."}, "search": ["the learned potential PET-MAD, with D3's dispersion, relaxed 32 placings of 2 pairs of endings, and has a work of separation of 1.45 J/m² for this one", "RuS₂ ends, before relaxing and in one cell of its face, in S₂, Ru₂ at 0.6 Å, S₂ at 1.3 Å, S₂ at 2.8 Å", "Ba₃SnO ends, before relaxing and in one cell of its face, in Ba₂O, BaSn at 2.7 Å"], "other_endings": ["in the same DFT with Ba₃SnO ending in BaSn, Ba₂O at 2.7 Å, which ranks 0.47 J/m² behind: electron barrier 0.15 eV, hole barrier 1.60 eV, dipole −1.59 eV and work of separation 1.07 J/m², with a bare work function of 2.92 eV for Ba₃SnO and Sn–S nearest across (its joined cell's furthest atom, of Sn, moved 0.44 Å; less sure, for charge in r²SCAN's own bands)"], "bonding": "shortest distance across 3.02 Å (Ba–S, the film's atom first); contacts within 1.17 times their covalent radii and 0.7 Å of both atoms' shortest: Ba–S 19.0 per nm² at 3.02–3.44 Å, Ba–Ru 6.3 per nm² at 3.45–3.55 Å", "structure": {"cell_A": [[5.618, 0.0, 0.0], [0.0, 5.618, 0.0], [0.0, 0.0, 50.4]], "symbols": "S S Ru Ru S S S S Ru Ru S S S S Ru Ru S S S S Ru Ru S S S S Ru Ru S S S S Ru Ru S S S S Ru Ru S S S S Ru Ru S S Ba Sn Ba Ba O Ba Sn Ba Ba O Ba Sn Ba Ba O", "substrate_atoms": 48, "positions_from_the_learned_potential_A": [[3.44, 3.38, 6.79], [4.99, 0.56, 6.79], [5.59, 2.7, 7.49], [2.85, 5.5, 7.49], [2.18, 2.1, 8.0], [0.63, 4.91, 8.0], [3.43, 4.97, 9.56], [5.0, 2.16, 9.56], [5.61, 5.61, 10.2], [2.82, 2.8, 10.21], [2.17, 0.63, 10.85], [0.64, 3.44, 10.84], [3.44, 3.44, 12.39], [4.99, 0.63, 12.39], [0.0, 2.81, 13.02], [2.81, 0.0, 13.02], [2.18, 2.18, 13.65], [0.63, 4.99, 13.65], [3.44, 4.99, 15.2], [4.99, 2.18, 15.2], [0.0, 0.0, 15.83], [2.81, 2.81, 15.83], [2.18, 0.63, 16.45], [0.63, 3.44, 16.45], [3.44, 3.44, 18.01], [4.99, 0.63, 18.01], [0.0, 2.81, 18.63], [2.81, 0.0, 18.63], [2.18, 2.18, 19.26], [0.63, 4.99, 19.26], [3.44, 4.99, 20.82], [4.99, 2.18, 20.82], [0.0, 0.0, 21.44], [2.81, 2.81, 21.44], [2.18, 0.63, 22.07], [0.63, 3.44, 22.07], [3.44, 3.44, 23.62], [4.98, 0.63, 23.62], [0.01, 2.82, 24.27], [2.79, 0.01, 24.28], [2.17, 2.16, 24.87], [0.63, 4.98, 24.87], [3.46, 4.96, 26.48], [4.95, 2.14, 26.46], [0.03, 5.58, 26.97], [2.77, 2.79, 26.97], [2.13, 0.69, 27.72], [0.66, 3.47, 27.64], [4.43, 4.45, 43.61], [1.63, 1.64, 43.1], [4.44, 1.64, 40.84], [1.63, 4.45, 40.84], [4.43, 4.44, 40.98], [4.44, 4.45, 38.21], [1.63, 1.64, 38.21], [4.44, 1.64, 35.54], [1.63, 4.45, 35.54], [4.44, 4.45, 35.54], [4.52, 4.49, 32.86], [1.61, 1.63, 32.9], [4.46, 1.81, 29.82], [1.73, 4.52, 30.32], [4.2, 4.21, 30.44]], "relaxed_positions_A": [[3.44, 3.38, 6.79], [4.99, 0.56, 6.79], [5.59, 2.7, 7.49], [2.85, 5.5, 7.49], [2.18, 2.1, 8.0], [0.63, 4.91, 8.0], [3.43, 4.97, 9.56], [5.0, 2.16, 9.56], [5.61, 5.61, 10.2], [2.82, 2.8, 10.21], [2.17, 0.63, 10.85], [0.64, 3.44, 10.84], [3.44, 3.44, 12.39], [4.99, 0.63, 12.39], [0.0, 2.81, 13.02], [2.81, 0.0, 13.02], [2.18, 2.18, 13.65], [0.63, 4.99, 13.65], [3.44, 4.99, 15.2], [4.99, 2.18, 15.2], [0.0, 0.0, 15.83], [2.81, 2.81, 15.83], [2.18, 0.63, 16.45], [0.63, 3.44, 16.45], [3.44, 3.44, 18.01], [4.99, 0.63, 18.01], [0.0, 2.81, 18.63], [2.81, 0.0, 18.63], [2.18, 2.18, 19.26], [0.63, 4.99, 19.26], [3.44, 4.99, 20.82], [4.99, 2.18, 20.82], [0.0, 0.0, 21.44], [2.81, 2.81, 21.44], [2.18, 0.63, 22.07], [0.63, 3.44, 22.07], [3.44, 3.44, 23.61], [4.98, 0.64, 23.61], [-0.0, 2.81, 24.24], [2.8, 0.01, 24.29], [2.16, 2.16, 24.91], [0.63, 4.99, 24.88], [3.52, 4.89, 26.41], [4.95, 2.13, 26.42], [-0.01, 5.56, 26.93], [2.79, 2.83, 26.97], [1.88, 0.91, 28.24], [0.62, 3.49, 27.58], [4.45, 4.21, 43.67], [1.64, 1.41, 43.17], [4.45, 1.41, 40.91], [1.64, 4.22, 40.9], [4.45, 4.21, 41.05], [4.45, 4.22, 38.28], [1.64, 1.41, 38.28], [4.45, 1.41, 35.61], [1.64, 4.22, 35.61], [4.45, 4.22, 35.61], [4.52, 4.27, 32.88], [1.64, 1.4, 33.05], [4.54, 1.57, 29.79], [1.76, 4.23, 30.27], [4.29, 4.0, 30.47]], "largest_force_eV_per_A": 0.062}, "notes_on_the_results": {"warnings": ["The Fermi level has reached r²SCAN's own conduction band, whose carriers hold it back, so the barriers are less sure. The edges are read just behind the relaxed atoms.", "Ba₃SnO has few states at its Fermi level, which its faces, strain or doping can therefore move, and it's calculated without spin–orbit coupling."]}, "run_times": ["structure search with the learned potential PET-MAD and D3 (63 atoms): 156 s on 16 vCPUs (AMD EPYC).", "r²SCAN+rVV10 potentials and edges of a bulk crystal in our DFT code (12 atoms): 5 s on 16 vCPUs (AMD EPYC).", "HSE06 band edges of a bulk crystal in our DFT code (12 atoms): 9 s on 16 vCPUs (AMD EPYC).", "r²SCAN+rVV10 relaxation of a slab in our DFT code, 2 runs (48 to 63 atoms): 114 to 502 s each on 16 vCPUs (Intel Xeon).", "r²SCAN+rVV10 single point of a slab in our DFT code (63 atoms): 147 s on 60 vCPUs (Intel Xeon).", "r²SCAN+rVV10 single point of a slab in our DFT code (48 atoms): 103 s on 16 vCPUs (AMD EPYC).", "r²SCAN+rVV10 relaxation of a slab in our DFT code, 3 runs (15 to 63 atoms): 112 to 617 s each on 16 vCPUs (AMD EPYC, Intel Xeon).", "r²SCAN+rVV10 single point of a slab in our DFT code, 2 runs (15 atoms): 68 to 108 s each on 16 vCPUs (AMD EPYC).", "r²SCAN+rVV10 single point of a slab in our DFT code (63 atoms): 525 s on 60 vCPUs (AMD EPYC)."]}